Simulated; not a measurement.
{"formula": "Ba(AsF6)F", "space_group": "P-1", "property": "elastic stiffness", "method": {"name": "r²SCAN, from the stresses under strains of about 1% with the atoms relaxed, at 0 K", "program": "dft", "known_error": "In our tests of r²SCAN on semiconductors and insulators without moments, the bulk modulus was typically 6% from the measured one (167 crystals), and the shear modulus 4%, mostly too high (57)."}, "notes": ["The constants are the independent ones, in Voigt's notation, with x along a and y in the plane of a and b.", "The first three moduli are a polycrystal's, as Hill's means of Reuss's and Voigt's bounds, and they give the sound speeds and the Debye temperature. The hydrostatic bulk modulus is a single crystal's, in the limit of zero pressure. The minimum conductivity is Cahill's estimate of what vibrations alone would carry in the same solid fully disordered, at high temperature, and isn't the crystal's.", "An elastically stable crystal can still have unstable vibrations.", "The remaining notes are on the crystal's structure and ground state.", "The gap of a halide in r²SCAN is typically 25 to 35% too narrow, by our tests."], "values": {"bulk_modulus_GPa": 30.8, "shear_modulus_GPa": 15.9, "young_modulus_GPa": 40.6, "poisson_ratio": 0.28, "elastically_stable": true, "elastic_constants_GPa": {"C11": 75.0, "C12": 17.6, "C13": 12.2, "C22": 59.8, "C23": 22.6, "C33": 46.8, "C44": 16.6, "C55": 14.0, "C66": 11.6, "C14": 0.3, "C15": -1.8, "C16": -3.1, "C24": -5.7, "C25": -0.8, "C26": 2.4, "C34": -2.3, "C35": -5.0, "C36": 1.4, "C45": 1.2, "C46": 1.2, "C56": 2.2}, "density_g_per_cm3": 4.54, "hydrostatic_bulk_modulus_GPa": 29.9, "bulk_modulus_bounds_GPa": [29.9, 31.8], "shear_modulus_bounds_GPa": [14.7, 17.1], "universal_anisotropy_index": 0.87, "bulk_over_shear_modulus": 1.94, "young_moduli_along_x_y_z_GPa": [67.3, 44.8, 36.1], "linear_compressibilities_along_x_y_z_per_TPa": [8.69, 8.82, 16.0], "longitudinal_sound_speed_km_per_s": 3.39, "transverse_sound_speed_km_per_s": 1.87, "mean_sound_speed_km_per_s": 2.08, "debye_temperature_K": 257, "minimum_lattice_thermal_conductivity_W_per_m_K": 0.68}, "structure": {"cell": {"a": 4.75, "b": 7.469, "c": 7.633, "alpha": 106.83, "beta": 102.17, "gamma": 90.23}, "sites": [["Ba", "2i", 0.1691, 0.3368, 0.2783], ["As", "2i", 0.3543, 0.1872, 0.7902], ["F", "2i", 0.0882, 0.0642, 0.846], ["F", "2i", 0.1305, 0.1816, 0.5783], ["F", "2i", 0.212, 0.3956, 0.9007], ["F", "2i", 0.2851, 0.5809, 0.5994], ["F", "2i", 0.3776, 0.6884, 0.2565], ["F", "2i", 0.4258, 0.7995, 0.9905], ["F", "2i", 0.4899, 0.977, 0.6895]], "relaxed_in": "r²SCAN", "starting_structure": "a guess, made by putting other elements into another crystal's structure, and relaxing or resizing it with learned potentials"}, "ground_state": {"method": "r²SCAN", "program": "dft", "energy_above_hull_meV_per_atom": 0, "magnetic_order": "none"}, "run_times": {"this_property": ["r²SCAN relaxation in a fixed cell for the elastic constants, 13 runs (18 atoms, 72 k-points): from 15 s (3 steps) to 23 s (5 steps) on 16 vCPUs (AMD EPYC), summing to 4.2 min."]}}